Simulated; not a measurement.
{"film": "amorphous In–Ga–Zn oxide (In:Ga:Zn = 4:1:1)", "defect": "one added Cl", "series": "Added Cl atoms in amorphous In–Ga–Zn oxide (In:Ga:Zn = 4:1:1), from site to site", "method": "Plane-wave PAW DFT in our DFT code, at the one k-point (¼, ¼, ¼) and at the film's own fixed lattice. r²SCAN found the structures, with the middle of a smooth cutoff at 330 eV in the searches and then at 540 eV. HSE06, DD-PBE0 and HISS are single points at those structures, at 510 eV. DD-PBE0 has 1/ε∞ = 0.257 of exact exchange, by the film's calculated ε∞, and HISS is a double range-separated hybrid. An even number of electrons was relaxed without spin, and then tested for a lower magnetic state in r²SCAN, but not in the hybrids. \"HSE06, relaxed\" is no single point, but has each structure converged again in HSE06. At each charge DFT relaxed starting structures about the site. Where a first round of those gave a form of the wanted sort, with an even number of electrons, a learned potential proposed more. The lowest form of that sort was taken, which needn't be the lowest in the cell. Where hops were searched, it then settled, step by step, into any lower minimum that it reaches with its charge kept, either over less than 0.2 eV or, if that minimum is no hop away, by a way no higher than its lowest hop. The film wasn't annealed about it. Only the ion Cl⁻ was searched, between the film's atoms or in the place of an O that it pushes out. The first starts lay within about 3.5 Å of the chosen O, and were followed wherever they relaxed to. A hop moves the defect by over 1.5 Å, or changes which anions are bonded to each other. It keeps its charge all the way, and in r²SCAN has a barrier back of at least 0.15 eV. Ways on which the charge leaves for a band weren't aimed at, and don't count. A move of under 2.5 Å counts only if the ion both loses a metal and gains one. Changing places with an O was hardly searched. A hop may only cross the void that it's in, and leaving that can take several times as much, so the lowest doesn't show how mobile it is. A hop's barrier is r²SCAN's highest saddle over the start, with no zero-point energy or correction for images. Where it has several, those within 0.1 eV of that one were tested too, and some lower ones, as where its prefactor is large. Its rate adds the waiting time over any of them that lengthens the wait by a quarter or more in some method. An untested one may still be the slowest. A rate is along that one way, and counts no time in any minimum but the start. A hop's end may fall further. A single hop may be undone, so these aren't the activation energies of diffusion. Climbing-image nudged elastic bands (NEBs) ran towards the likeliest neighbouring minima. A saddle was sought at each hump, and any that converged was relaxed down both sides, until saddles, or NEBs with no hump, joined the two ends, or a few rounds had run. The lowest hops found are given, with each sort of end in turn. Rates are from harmonic transition-state theory with quantum modes and no thermal expansion, times Skodje and Truhlar's tunnelling factor for a parabolic barrier. A prefactor is one saddle's rate divided by exp(−barrier/kT), so it includes the zero-point energy, which the barrier leaves out. Every method's rate has r²SCAN's prefactor, in which any other mode within 15 cm⁻¹ of zero counts as 15. The modes are the whole cell's, at the lower cutoff. Structures and charges are r²SCAN's. A way that was still unjoined after a few rounds of NEBs was dropped, unless those put it under every joined hop, in which case more were run. In, Ga and Zn count as bonded to O, F or N within 2.65, 2.35 and 2.5 Å, and to Cl within 0.35 more. Two anions are bonded within 2.1 Å, or 2.3 with Cl. A metal's count of O leaves out an added O₂. Its bond to O is broken or made if it passes that length by 0.15 Å on both sides.", "film's_making": "The film is modelled by 7 cubic, periodic and stoichiometric cells of 174 atoms, with no surface and no hydrogen of their own. A learned potential cooled each from a melt, at 10 K/ps from 1,900 to 700 K, at no pressure. 1 more of this film's cells was dropped for beginning to crystallise. r²SCAN relaxed the cells to zero pressure, though a cube keeps a shear stress of about 1 GPa, and aged them: it put a vacancy (neutral, and +2) or a proton at each O, or a hydride beside each metal atom, relaxed, undid that and relaxed again, and kept any form that was over 0.04 eV lower with no O–O or metal–metal bond. A wider search can still find lower ones. A sputtered or ALD film isn't made so, and its structure may differ.", "known_errors": "At 14 sites of seven such defects in two compositions, r²SCAN's search was repeated with about twice the starts and paths. Two, of F and Cl in an O's place, found lower starts and hadn't ended. Of the others' 14 lowest barriers, eight stayed within 0.05 eV, and six fell, by 3 to 23%, so a lower hop is often missed. Converged again in cells four times as large, in r²SCAN at the lower cutoff, 13 barriers moved by 0.06 eV (root mean square; 4% of their mean), and one of them by about 20%. Another, which moves 26 atoms, didn't converge there. At the same structures, 94 r²SCAN barriers, none of them O₂'s, differed in VASP by 0.05 eV (root mean square; 4% of their mean), and the oxide ion's by 9%. Against the RPA at the same structures, 131 barriers of F, Cl, N₂ and the oxide ion differed by 8% in r²SCAN, 4% in HSE06, 5% in DD-PBE0 and 14% in HISS (root mean squares, over their mean of 1.3 eV). These defects' prefactors weren't tested, and nor was the harmonic approximation.", "lab_check": "We know of no measured barrier or rate that is surely this defect's, so these values are unchecked.", "cell": {"atoms": "In48 Ga12 Zn12 O102", "side_Å": 13.24, "film's_density_g/cm³": 6.37}, "site": "cell 7, site 169, an O that was chosen at random, apart from its cell's others", "charges": [{"charge": "−1", "start": {"it_is": "a chloride ion", "its_anions": [{"atom": "Cl", "its_metals_(and_how_many_O_each_has)": "In at 2.59 Å (4 O), In at 2.72 Å (5 O), In at 2.72 Å (4 O)", "Bader_charge_e": -0.69}]}, "search": "21 relaxations at neighbouring places, 39 NEBs and 15 saddles, some of which may be the same", "hops": [{"hop": "Cl moves to another place", "its_move_Å": 2.38, "its_metals": {"kept": "In", "lost": "In2", "gained": "In2"}, "saddles_on_the_way": 1, "film's_change": {"furthest_move": "Cl by 2.38 Å", "move_over_0.5_Å": "1 Cl, 7 O and 1 In", "bonds_broken": "5 In–O", "bonds_made": "5 In–O"}, "saddle": {"its_unstable_mode_moves_most": "Cl", "its_anions": [{"atom": "Cl", "its_metals_(and_how_many_O_each_has)": "In at 2.45 Å (4 O), In at 2.97 Å (6 O)", "Bader_charge_e": -0.71}], "atoms_within_3.5_Å_of_the_moving_Cl_xyz": "Cl 0.00 0.00 0.00; In -0.30 -2.26 -0.90; O 0.08 2.48 1.17; In -0.59 1.20 2.66; O -0.36 -1.27 -2.73; O 0.72 -2.99 0.72; In -1.19 2.98 -0.37; O -2.32 0.06 2.29; O 0.29 -0.79 3.20; O -1.37 2.10 -2.21; In -3.29 0.38 0.52", "imaginary_wavenumber_cm⁻¹": 51}, "end": {"it_is": "a chloride ion", "its_anions": [{"atom": "Cl", "its_metals_(and_how_many_O_each_has)": "In at 2.48 Å (4 O), In at 2.58 Å (4 O), In at 2.90 Å (6 O)", "Bader_charge_e": -0.68}]}, "end_over_the_start_eV": {"r²SCAN": 1.14, "HSE06": 1.12, "DD-PBE0": 1.12, "HISS": 1.15, "HSE06, relaxed": 1.15}, "barrier_eV": {"r²SCAN": 1.33, "HSE06": 1.31, "DD-PBE0": 1.31, "HISS": 1.35, "HSE06, relaxed": 1.31}, "barrier's_range_across_methods": {"eV": 0.04, "percent_of_their_mean": 3}, "repeats": [{"method": "Exact exchange with RPA correlation in our DFT code, on r²SCAN's orbitals, with a screening cutoff of 200 eV and at the same k-point and structures. The program warns of so coarse a mesh, but in one InGaZnO₄ cell a 2×2×2 one moved a level and two barriers of vacancies or H by under 0.01 eV (about 1% of a barrier).", "barrier_eV": 1.34}], "zero-point_change_eV": 0.01, "rates": {"100 °C": {"prefactor_THz": 5.5, "log10_of_the_rate_per_second": {"r²SCAN": -5.2, "HSE06": -5.0, "DD-PBE0": -5.0, "HISS": -5.4, "HSE06, relaxed": -4.9}, "range_in_decades": 0.5}, "250 °C": {"prefactor_THz": 6.3, "log10_of_the_rate_per_second": {"r²SCAN": 0.0, "HSE06": 0.2, "DD-PBE0": 0.2, "HISS": -0.2, "HSE06, relaxed": 0.2}, "range_in_decades": 0.4}, "400 °C": {"prefactor_THz": 6.6, "log10_of_the_rate_per_second": {"r²SCAN": 2.9, "HSE06": 3.0, "DD-PBE0": 3.0, "HISS": 2.7, "HSE06, relaxed": 3.0}, "range_in_decades": 0.3}}}, {"hop": "Cl moves to another place", "its_move_Å": 3.77, "its_metals": {"kept": "In", "lost": "In2", "gained": "In2"}, "saddles_on_the_way": 2, "film's_change": {"furthest_move": "Cl by 3.77 Å", "move_over_0.5_Å": "1 Cl, 2 O and 1 In", "bonds_broken": "2 In–O", "bonds_made": "4 In–O"}, "saddle": {"its_unstable_mode_moves_most": "Cl", "its_anions": [{"atom": "Cl", "its_metals_(and_how_many_O_each_has)": "In at 2.45 Å (5 O), In at 2.52 Å (4 O), In at 2.65 Å (5 O)", "Bader_charge_e": -0.64}], "atoms_within_3.5_Å_of_the_moving_Cl_xyz": "Cl 0.00 0.00 0.00; In 2.13 -0.23 -1.19; In -1.38 -0.82 1.94; In -2.22 0.97 -1.08; O -2.52 0.57 0.86; O 1.51 1.73 -1.70; O 1.56 -2.53 -0.63; O 0.18 -2.03 2.56; O 3.26 -0.71 0.49", "imaginary_wavenumber_cm⁻¹": 70}, "end": {"it_is": "a chloride ion", "its_anions": [{"atom": "Cl", "its_metals_(and_how_many_O_each_has)": "In at 2.55 Å (5 O), In at 2.65 Å (4 O), In at 2.68 Å (6 O)", "Bader_charge_e": -0.66}]}, "end_over_the_start_eV": {"r²SCAN": 1.16, "HSE06": 1.26, "DD-PBE0": 1.27, "HISS": 1.43}, "barrier_eV": {"r²SCAN": 1.8, "HSE06": 1.8, "DD-PBE0": 1.81, "HISS": 1.89, "HSE06, relaxed": 1.83}, "barrier's_range_across_methods": {"eV": 0.08, "percent_of_their_mean": 5}, "zero-point_change_eV": 0.03, "rates": {"100 °C": {"prefactor_THz": 0.3, "log10_of_the_rate_per_second": {"r²SCAN": -12.9, "HSE06": -12.9, "DD-PBE0": -13.0, "HISS": -14.0, "HSE06, relaxed": -13.2}, "range_in_decades": 1.1}, "250 °C": {"prefactor_THz": 0.32, "log10_of_the_rate_per_second": {"r²SCAN": -5.9, "HSE06": -5.9, "DD-PBE0": -5.9, "HISS": -6.7, "HSE06, relaxed": -6.1}, "range_in_decades": 0.8}, "400 °C": {"prefactor_THz": 0.33, "log10_of_the_rate_per_second": {"r²SCAN": -2.0, "HSE06": -2.0, "DD-PBE0": -2.0, "HISS": -2.6, "HSE06, relaxed": -2.2}, "range_in_decades": 0.6}}, "notes": ["At the end, relaxing in HSE06 led to another structure, with a move of 0.8 Å, so that has no value."]}], "barriers_of_the_other_hops_that_were_found,_in_r²SCAN_at_the_lower_cutoff_eV": [2.65, 2.73], "notes": ["r²SCAN's search also met a minimum 0.19 eV under the start, with the defect 4.7 Å away and 13 of the atoms moved by over 0.5 Å. That may be a gain of the film's own."]}], "note_on_the_runs": "A run of rough relaxations has up to four, with the time of all and the steps of the longest.", "run_times": ["rough r²SCAN relaxations of a search, in our DFT code, 6 runs (175 atoms): 280 to 3,738 s each on 4 vCPUs (AMD EPYC, Intel Xeon).", "rough r²SCAN bands, with their saddles and descents, in our DFT code, 39 runs (175 atoms): 199 to 5,490 s each on 4 vCPUs (AMD EPYC, Intel Xeon).", "r²SCAN saddle search and single point, in our DFT code, 2 runs (175 atoms): 328 to 395 s each on 8 vCPUs (Intel Xeon).", "single points in HSE06, DD-PBE0, HISS, with the search for lower states, in our DFT code, 4 runs (175 atoms): 43 to 51 s each on one H100.", "HSE06 saddle search and single point, in our DFT code, 2 runs (175 atoms): 43 to 48 s each on one H100.", "r²SCAN relaxation and single point, in our DFT code, 2 runs (175 atoms): 326 to 436 s each on 8 vCPUs (Intel Xeon).", "HSE06 relaxation and single point, in our DFT code, 2 runs (175 atoms): 26 s each on one H100.", "the whole cell's rough r²SCAN force constants, by finite differences, in our DFT code, 3 runs (175 atoms): 201 to 226 s each on one H100.", "single point with r²SCAN, then the RPA, in our DFT code, 2 runs (175 atoms): 328 to 329 s each on one H100."]}